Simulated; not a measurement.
{"subject": "a clean grain boundary", "material": "Al3Sc (L12)", "boundary": "Σ13 (320)[001] symmetric tilt boundary", "method": "Plane-wave PAW DFT in our DFT code, at 0 K, without vibrations or spin–orbit coupling. The cell is a periodic bicrystal of 168 atoms, with two equivalent boundaries about 12 Å apart. r²SCAN relaxed its atoms (to 0.01 eV/Å, from a shaken start in place of the program's test for saddles) and its third vector, with the other two held at r²SCAN's bulk lattice. The boundary's energy is the bicrystal's excess over the perfect crystal, on the same k-points in the plane. The work of separation is the energy to part one boundary into two faces in the same repeat, so it has no plastic work and no larger reconstruction. The faces are as the cut leaves them, and may keep part of the boundary. r²SCAN relaxed the faces on a coarser mesh, and their energy is on the bicrystal's. The values in PBEsol and RPBE are single points on r²SCAN's structures, scaled evenly to each method's own bulk volume. The bicrystal's mesh has 32 k-points, a Gaussian smearing of 0.15 eV is extrapolated to none, and the smooth cutoff's middle is 450 eV in r²SCAN, 450 eV in PBEsol and 450 eV in RPBE. The search for lower electronic states was on for these energies.", "search": "Potentials only proposed the structures. 4,587 trials, many with annealing, varied the grains' slide and the boundary's number of atoms, in repeats of up to 2 coincidence cells, at the crystal's own composition. Most ran on the learned potential NEP89, and the learned potential PET-MAD ranked the best. The first two searches, which were independent, ended on the same energy. r²SCAN relaxed 4 candidates, and this is the lowest that ended soundly, or the simplest within 0.003 J/m² plus 0.7% of it. The cut is the weakest that the potential found among 128 flat and wavy ones, with the two weakest compared in r²SCAN.", "lab_check": "Our energies of conducting compounds' boundaries have no lab check, as we found no usable measurement.", "our_tests": "These are of samples from all our crystals. Of 62 boundaries searched again, about three times as long and from other seeds, 4 fell by 3 to 5% in energy and no other by over 1%. In 30, grains 1.7 times as thick changed the energy by 1.3% on average (at most 6.5%), and the excess volume by 0.03 Å (10% of its mean). Relaxing 13 again, with no symmetry and the program's own tolerances and test for saddles, left 12 within 0.5%, while one grain of the other transformed. On six, VASP's r²SCAN was within 3% of our DFT code's in the work of separation, and in the energy within 4%, or 0.003 J/m² for a twin of 0.02.", "doubts": ["Its work of separation is an upper bound, as a larger repeat or a further search may find a weaker cut.", "Some of these results are doubtful; see the notes after them."], "geometry": {"relation": "The upper grain is the lower one turned by 180° about the boundary's normal.", "disorientation_deg": 22.6, "lower_grain's_directions": {"x": "[001]", "y": "[2-30]"}, "r²SCAN_lattice_constants_A": [4.087, 4.087, 4.087], "in_series": ["symmetric tilt about [001], at 67.4° (the tilt angle, which is 0° on (100))"]}, "boundary_energy_J_m2": {"r²SCAN": 0.953, "PBEsol": 0.945, "RPBE": 0.792}, "work_of_separation_J_m2": {"r²SCAN": 2.6, "PBEsol": 2.71, "RPBE": 2.21}, "agreement": "The methods agree on the sign of the boundary's energy, and span 17% of r²SCAN's value. The methods agree on the sign of the work of separation, and span 19% of r²SCAN's value.", "r²SCAN_form": {"about": "A bond joins unlike atoms within 3.61 Å, so any between like atoms go uncounted. An atom is disturbed if its nearest shells, of twelve or more atoms, lie, as a root mean square, over a tenth of the shortest bond from their places in either grain. A hole's radius is the distance from its middle to the nearest nucleus. Counts are for one boundary.", "excess_volume_A3_per_A2": 0.49, "repeat_in_coincidence_cells": 2, "repeat's_area_A2": 120.4, "the_boundary's_plane_is": "no mirror or glide plane", "disturbed_atoms_per_nm2": 31.6, "net_bonds_missing_per_nm2": 6.6, "bonds_cut_in_separation_per_nm2": 22.4, "shortest_distances_A": {"bicrystal": {"Al–Al": 2.52, "Al–Sc": 2.75, "Sc–Sc": 3.3}, "bulk": {"Al–Al": 2.89, "Al–Sc": 2.89, "Sc–Sc": 4.09}}, "roomiest_hole's_radius_A": {"bicrystal": 2.33, "bulk": 2.04}}, "r²SCAN_sites": {"about": "The 12 most disturbed of the boundary's unlike sites, and then the bulk's.", "columns": ["element", "height_over_the_boundary_A", "in_each_repeat", "bonds", "shortest_bond_A", "mean_bond_A", "voronoi_volume_A3"], "rows": [["Sc", 0.03, 1, 11, 2.99, 3.12, 21.6], ["Sc", 0.03, 1, 11, 2.89, 3.11, 21.5], ["Al", -0.17, 1, 4, 2.87, 2.95, 18.2], ["Al", -0.17, 1, 4, 2.87, 2.95, 18.1], ["Al", 1.07, 1, 2, 2.77, 2.89, 17.1], ["Al", 1.81, 1, 4, 3.0, 3.13, 19.1], ["Sc", -0.49, 2, 12, 2.92, 3.09, 21.0], ["Al", -0.26, 2, 3, 2.87, 2.94, 17.8], ["Al", -1.47, 1, 3, 2.87, 2.96, 17.3], ["Al", 1.01, 2, 3, 2.87, 2.95, 17.3], ["Al", -1.46, 1, 3, 2.88, 2.96, 17.3], ["Al", 1.06, 1, 3, 2.75, 2.84, 17.2], ["Sc", "bulk", null, 12, 2.89, 2.89, 17.1], ["Al", "bulk", null, 4, 2.89, 2.89, 17.1]]}, "r²SCAN_other_forms": [{"repeat_in_coincidence_cells": 1, "boundary_energy_J_m2": 0.963, "excess_volume_A3_per_A2": 0.25}, {"repeat_in_coincidence_cells": 1, "boundary_energy_J_m2": 1.012, "excess_volume_A3_per_A2": 0.35}], "r²SCAN_structure": {"about": "The relaxed bicrystal, in Cartesian Å. One boundary lies at z = 12.39, and the other at about 0.", "cell": [[8.173, 0.0, 0.0], [0.0, 14.734, 0.0], [0.0, 0.0, 24.788]], "atoms": ["Sc 3.07 12.27 0.03", "Sc 7.15 12.27 0.03", "Al 1.03 7.61 1.01", "Al 5.10 7.61 1.01", "Al 7.15 0.23 1.06", "Al 3.07 0.35 1.07", "Al 3.07 3.26 1.08", "Al 1.02 10.47 1.27", "Al 5.11 10.47 1.27", "Sc 7.15 3.09 1.37", "Al 7.15 5.92 1.80", "Al 3.06 5.92 1.81", "Al 1.02 13.30 1.95", "Al 5.11 13.31 1.96", "Al 1.05 1.42 2.55", "Al 5.08 1.42 2.55", "Sc 7.15 8.76 2.66", "Sc 3.06 8.79 2.67", "Al 5.05 4.28 2.94", "Al 1.08 4.27 2.94", "Al 3.06 11.62 3.04", "Al 7.15 11.60 3.04", "Al 1.02 7.04 3.71", "Al 5.10 7.04 3.71", "Sc 3.06 14.42 3.75", "Sc 7.15 14.42 3.76", "Al 3.07 2.58 4.14", "Al 7.15 2.55 4.22", "Al 5.11 9.93 4.25", "Al 1.02 9.93 4.25", "Al 5.11 12.72 4.79", "Al 1.02 12.72 4.80", "Sc 7.15 5.36 4.80", "Sc 3.06 5.38 4.84", "Al 5.10 0.85 5.39", "Al 1.03 0.84 5.40", "Al 3.07 8.20 5.41", "Al 7.15 8.19 5.41", "Al 1.03 3.66 5.95", "Al 5.10 3.66 5.95", "Sc 3.06 11.04 5.95", "Sc 7.15 11.04 5.96", "Al 3.07 13.87 6.52", "Al 1.02 6.49 6.52", "Al 5.11 6.49 6.52", "Al 7.15 13.87 6.53", "Sc 7.15 1.97 7.08", "Sc 3.06 1.96 7.11", "Al 5.11 9.35 7.13", "Al 1.02 9.35 7.13", "Al 5.11 12.14 7.67", "Al 1.02 12.14 7.67", "Al 7.15 4.77 7.68", "Al 3.06 4.77 7.68", "Sc 3.06 7.63 8.18", "Sc 7.15 7.63 8.18", "Al 1.02 0.28 8.22", "Al 5.11 0.28 8.23", "Al 3.05 10.46 8.87", "Al 7.16 10.46 8.87", "Al 5.11 3.04 8.92", "Al 1.02 3.03 8.93", "Sc 3.07 13.28 9.28", "Sc 7.15 13.27 9.29", "Al 5.11 5.95 9.36", "Al 1.02 5.95 9.37", "Al 5.11 8.79 9.97", "Al 1.02 8.79 9.98", "Al 7.15 1.41 10.13", "Al 3.06 1.41 10.14", "Sc 3.07 4.26 10.54", "Sc 7.15 4.26 10.55", "Al 5.11 11.61 10.59", "Al 1.02 11.60 10.67", "Al 7.15 7.13 10.89", "Al 3.06 7.12 10.89", "Al 1.02 14.46 10.92", "Al 5.11 14.47 10.93", "Sc 3.09 9.86 11.91", "Sc 7.12 9.86 11.91", "Al 3.09 12.89 12.13", "Al 7.12 12.89 12.14", "Al 1.02 5.53 12.22", "Al 5.11 5.52 12.22", "Sc 5.11 2.47 12.42", "Sc 1.02 2.47 12.43", "Al 7.15 7.13 13.41", "Al 3.07 7.13 13.41", "Al 1.02 14.50 13.45", "Al 5.11 14.39 13.46", "Al 5.10 11.47 13.47", "Al 7.15 4.26 13.67", "Al 3.06 4.27 13.67", "Sc 1.02 11.65 13.77", "Al 1.02 8.82 14.20", "Al 5.11 8.82 14.21", "Al 7.15 1.43 14.35", "Al 3.07 1.43 14.35", "Al 7.13 13.31 14.94", "Al 3.09 13.31 14.94", "Sc 1.02 5.98 15.06", "Sc 5.11 5.94 15.06", "Al 3.12 10.46 15.34", "Al 7.10 10.46 15.34", "Al 5.11 3.12 15.43", "Al 1.02 3.13 15.44", "Al 7.15 7.69 16.10", "Al 3.07 7.69 16.11", "Sc 5.11 0.32 16.15", "Sc 1.02 0.32 16.15", "Al 5.11 12.16 16.53", "Al 1.02 12.19 16.61", "Al 3.06 4.80 16.65", "Al 7.16 4.81 16.65", "Al 3.06 2.01 17.19", "Al 7.15 2.01 17.19", "Sc 1.02 9.38 17.20", "Sc 5.11 9.35 17.23", "Al 3.07 13.89 17.79", "Al 7.14 13.89 17.79", "Al 5.11 6.53 17.80", "Al 1.02 6.54 17.81", "Al 7.14 11.07 18.34", "Al 3.07 11.07 18.34", "Sc 5.11 3.70 18.35", "Sc 1.02 3.70 18.36", "Al 5.10 0.86 18.91", "Al 7.16 8.25 18.91", "Al 3.06 8.25 18.91", "Al 1.03 0.86 18.92", "Sc 1.02 12.77 19.48", "Sc 5.11 12.77 19.51", "Al 3.07 5.39 19.52", "Al 7.15 5.39 19.52", "Al 3.06 2.60 20.06", "Al 7.15 2.59 20.07", "Al 1.02 9.96 20.07", "Al 5.11 9.96 20.07", "Sc 5.11 7.10 20.57", "Sc 1.02 7.10 20.57", "Al 7.16 14.46 20.62", "Al 3.06 14.45 20.62", "Al 5.12 4.28 21.27", "Al 1.01 4.28 21.27", "Al 3.06 11.69 21.31", "Al 7.15 11.70 21.33", "Sc 5.11 1.46 21.67", "Sc 1.03 1.46 21.69", "Al 3.06 8.78 21.76", "Al 7.15 8.79 21.76", "Al 3.07 5.94 22.36", "Al 7.15 5.94 22.38", "Al 1.02 13.33 22.52", "Al 5.11 13.33 22.53", "Sc 5.11 10.48 22.93", "Sc 1.02 10.47 22.94", "Al 3.07 3.13 22.98", "Al 7.15 3.13 23.07", "Al 1.02 7.61 23.28", "Al 5.11 7.61 23.28", "Al 7.15 0.27 23.32", "Al 3.07 0.26 23.33", "Sc 5.08 4.88 24.30", "Sc 1.05 4.88 24.30", "Al 5.08 1.85 24.53", "Al 1.05 1.85 24.53", "Al 7.15 9.21 24.61", "Al 3.07 9.21 24.62"]}, "notes_on_the_results": {"doubts": ["Few or none of the search's random starts led straight to this form, so a lower one may well exist."]}, "run_times": ["search for the boundary's low forms, on the learned potential NEP89 (in LAMMPS) and the learned potential PET-MAD, 4 runs: 869 to 1,215 s each on 16 vCPUs (AMD EPYC, Intel Xeon).", "r²SCAN relaxation of the bulk, in our DFT code (4 atoms): 14 s on 16 vCPUs (AMD EPYC).", "r²SCAN relaxation of one form of the boundary, with single points of it and of the perfect crystal, in our DFT code, 3 runs (80 to 96 atoms): 121 to 137 s each on 16 vCPUs (AMD EPYC).", "r²SCAN relaxation of one form of the boundary, with single points of it and of the perfect crystal, in our DFT code (168 atoms): 247 s on 32 vCPUs (AMD EPYC).", "r²SCAN single points of the bicrystal and the perfect crystal, in our DFT code (168 atoms): 441 s on 32 vCPUs (AMD EPYC).", "search for the weakest cut, on the learned potential PET-MAD (168 atoms): 167 s on 16 vCPUs (Intel Xeon).", "r²SCAN relaxation and single point of the cleaved cell, in our DFT code, 2 runs (168 atoms): 912 to 992 s each on 32 vCPUs (AMD EPYC).", "PBEsol relaxation of the bulk, in our DFT code (4 atoms): 10 s on 16 vCPUs (AMD EPYC).", "PBEsol single points of the bicrystal and the perfect crystal, in our DFT code (168 atoms): 266 s on 32 vCPUs (AMD EPYC).", "PBEsol single point of the cleaved cell, in our DFT code (168 atoms): 435 s on 32 vCPUs (Intel Xeon).", "RPBE relaxation of the bulk, in our DFT code (4 atoms): 14 s on 16 vCPUs (AMD EPYC).", "RPBE single points of the bicrystal and the perfect crystal, in our DFT code (168 atoms): 248 s on 32 vCPUs (AMD EPYC).", "RPBE single point of the cleaved cell, in our DFT code (168 atoms): 305 s on 32 vCPUs (AMD EPYC).", "r²SCAN single points of the bicrystal and the perfect crystal, in our DFT code, 2 runs (80 to 88 atoms): 267 to 300 s each on 16 vCPUs (AMD EPYC)."]}